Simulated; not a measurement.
{"formula": "Sr3SiO", "space_group": "Imma", "property": "Raman spectrum", "method": {"name": "harmonic modes at Γ, from force constants by displacements in r²SCAN+rVV10, and Born charges and Raman tensors by perturbation theory in r²SCAN, with Placzek's formula for a powder's areas at 532 nm and 300 K, off resonance", "program": "The DFT code, with our own scripts for the modes, their symmetries and their areas", "known_error": "In our tests on 40 insulators, half of 110 measured Raman lines were met within 1.4%, and nine in ten within 7%."}, "notes": ["Strongest means of largest area. Widths aren't calculated, and a narrow line may stand taller.", "Wavevectors q are in the reciprocal axes of the conventional cell. After ≡ comes the shortest equivalent one.", "The remaining notes are on the crystal's structure and ground state.", "A measured crystal that otherwise matches it is reported with a distortion to a lower symmetry, which the calculated one lacks."], "caution": "Some of these results are doubtful; see the notes after them.", "structure": {"cell": {"a": 7.077, "b": 10.032, "c": 7.121}, "sites": [["Sr", "4e", 0, 0.25, 0.0594], ["Sr", "8g", 0.25, 0.5308, 0.25], ["Si", "4e", 0, 0.25, 0.504], ["O", "4a", 0, 0, 0]], "relaxed_in": "r²SCAN+rVV10", "starting_structure": "a guess, made by putting other elements into another crystal's structure, and relaxing or resizing it with learned potentials"}, "values": {"lines_allowed_by_symmetry": 12, "strongest_line_cm-1": null, "strongest_line_percent_of_area": null, "strongest_line_efficiency_1e-9_per_cm_per_sr": null, "total_efficiency_1e-9_per_cm_per_sr": null, "lines": [{"frequency_cm-1": 12, "symmetry": "B1g", "area_percent_of_strongest": null, "kinetic_energy_and_motion": "Sr 100%"}, {"frequency_cm-1": 24, "symmetry": "B2g", "area_percent_of_strongest": null, "kinetic_energy_and_motion": "Sr 100%"}, {"frequency_cm-1": 59, "symmetry": "Ag", "area_percent_of_strongest": null, "kinetic_energy_and_motion": "Sr 99%"}, {"frequency_cm-1": 118, "symmetry": "B3g", "area_percent_of_strongest": null, "kinetic_energy_and_motion": "Sr 100%"}, {"frequency_cm-1": 119, "symmetry": "B1g", "area_percent_of_strongest": null, "kinetic_energy_and_motion": "Sr 100%"}, {"frequency_cm-1": 140, "symmetry": "B2g", "area_percent_of_strongest": null, "kinetic_energy_and_motion": "Sr 98%"}, {"frequency_cm-1": 141, "symmetry": "B3g", "area_percent_of_strongest": null, "kinetic_energy_and_motion": "Sr 100%"}, {"frequency_cm-1": 149, "symmetry": "Ag", "area_percent_of_strongest": null, "kinetic_energy_and_motion": "Sr 97%"}, {"frequency_cm-1": 176, "symmetry": "B2g", "area_percent_of_strongest": null, "kinetic_energy_and_motion": "Si 98%"}, {"frequency_cm-1": 178, "symmetry": "B3g", "area_percent_of_strongest": null, "kinetic_energy_and_motion": "Si 100%"}, {"frequency_cm-1": 204, "symmetry": "Ag", "area_percent_of_strongest": null, "kinetic_energy_and_motion": "Si 97%"}, {"frequency_cm-1": 231, "symmetry": "B3g", "area_percent_of_strongest": null, "kinetic_energy_and_motion": "Sr 100%"}], "optical_modes_by_where_symmetry_allows_them": {"Raman": "3Ag + 2B1g + 3B2g + 4B3g", "infrared": "5B1u + 4B2u + 4B3u", "neither Raman nor infrared": "2Au"}, "mean_electronic_permittivity": 12.3}, "ground_state": {"method": "r²SCAN+rVV10", "program": "dft", "energy_above_hull_meV_per_atom": 0, "magnetic_order": "none"}, "notes_on_the_results": {"notes": ["In r²SCAN+rVV10 the least direct gap is only 0.35 eV, under our limit of 0.7 eV, below which a response of third order depends strongly on the gap, and may not be converged. So the lines' areas are unsettled, and nothing that rests on them counts as a value.", "Its lines under 50 cm⁻¹ aren't counted among the strongest, in the shares or in the efficiencies. They lie close to the laser's own line, and their areas go nearly as the inverse square of an unsure frequency. As calculated, and in percent of the strongest line above 50 cm⁻¹, those areas are under 1 at 12 and 7 at 24 cm⁻¹.", "By the unsettled areas, the line of largest area above 50 cm⁻¹, at 59 cm⁻¹ and of symmetry Ag, has an efficiency of 234727 × 10⁻⁹ per cm and steradian, and 95% of the area of all the lines above 50 cm⁻¹. Together, they have 247566 × 10⁻⁹ per cm and steradian.", "In the vibration at 59 cm⁻¹, with the largest move of an atom taken as 0.1 Å, the first-order changes of length include +0.01 to +0.02 Å for Sr–O (2.53 to 2.54 Å long) and −0.08 to +0.07 Å for Sr–Si (3.17 to 3.79 Å long, and changing most at 3.17).", "For the three strongest lines above 50 cm⁻¹ by the unsettled areas, the sites with at least 15% of the kinetic energy are: Sr2 (54%) and Sr1 (45%) in the Ag line at 59 cm⁻¹; Sr1 (52%) and Sr2 (46%) in the Ag line at 149 cm⁻¹; Si (98%) in the B2g line at 176 cm⁻¹. An element's sites are numbered in the structure's order.", "With a least direct gap of only 0.35 eV in r²SCAN+rVV10, the Raman strengths are rough, and in our test a gap of 1.2 eV gave ZnO the wrong strongest line. They grow fast as a gap narrows, so any error in the gap shows in them, and a laser of 2.33 eV that is near the real gap, or above it, gives other strengths, by resonance.", "The lowest frequency is too near zero to tell whether the crystal would distort, since for such a vibration a real one under 20 cm⁻¹ can't be told from an imaginary one.", "Its harmonic spectrum, by frozen waves, has a mode of 25i cm⁻¹ at the zone-boundary point q = (0, 0, 1) ≡ (0, 1, 0), so the crystal may distort at 0 K, and all of this is for the undistorted structure.", "The remaining notes are on the crystal's structure and ground state.", "In r²SCAN+rVV10, a gap as narrow as this crystal's is often half the real one, or less."]}, "run_times": {"this_property": ["r²SCAN+rVV10 finite-difference Γ-point phonons with their ground state (10 atoms, 144 k-points): 87 s on 16 vCPUs (AMD EPYC).", "r²SCAN DFPT permittivity and Born charges with their ground state (10 atoms, 144 k-points, 9×9×9 k-mesh for the density and further k-points of its own for the field's response): 1.9 min on 16 vCPUs (AMD EPYC).", "r²SCAN DFPT Raman tensors and χ⁽²⁾ with their ground state (10 atoms, 4×4×4 k-mesh, 8×8×8 k-mesh for the density and further k-points of its own for the field's response): 18 min on 16 vCPUs (AMD EPYC).", "Together these used 5.7 vCPU-hours."]}}